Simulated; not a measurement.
{"material": "R-3m NaErS₂(10-14) on Fm-3m BaS(100)", "family": "junctions of semiconductors and insulators", "design": {"substrate": "BaS", "film": "NaErS2", "fit": 1}, "method": "One abrupt interface between two stoichiometric slabs in vacuum, at 0 K, with the film strained to the substrate. Indices are on the axes of each space group's standard setting. Each crystal was relaxed beforehand in r²SCAN+rVV10 in VASP. The learned potential PET-MAD ranked its faces and endings, and with D3 chose the arrangement, and but for magnetic metals and some other magnets set the film's thinning and inner displacements and each slab's far face, which DFT holds as they are. r²SCAN+rVV10 in our DFT code (PAW, 480 eV, dipole correction) relaxed up to 6 Å on each side of the interface, and the same atoms of each slab alone, for up to three pairs of endings. The values are those of the pair with the highest work of separation less the cost of its two cuts, which is the potential's less what the bare slabs gain in DFT. Band edges are those of the unstrained bulk crystals in HSE06, plus any spin–orbit shift from r²SCAN in VASP, lined up by the atoms' potentials in each slab's middle, and followed to the interface along any field there.", "check_against_measurements": {"summary": "The valence offsets were compared with published measurements on 103 pairs, whatever face was measured, and the conduction offsets on 40, many of them derived from measured gaps. They were 0.91 and 0.93 eV off (root mean square). Half of the valence offsets were within 0.38 eV, but 19 missed by over 1 eV, and the worst by 3.9 eV. Sorted afterwards, those with a face that is said to be made neutral by a partly filled plane, or with a warning of a field, did no better than predicting no change, and those with a gap of over 6 eV were about 1.2 eV off. The work and the dipole are unchecked. About a fifth of the library was added after this comparison: most of its magnets, ordered alloys and semimetals, every crystal of over 24 atoms, and those with Pr, Nd or a noble gas.", "properties": {"valence offset": {"bar": "missed, with a mean error in a change of 0.92 eV, against a bar of 0.35 and 1.76 for predicting no change", "least_change_taken_as_resolved": "0.95 eV"}, "conduction offset": {"bar": "missed, with a mean error in a change of 0.70 eV, against a bar of 0.35 and 1.42 for predicting no change", "least_change_taken_as_resolved": "0.95 eV"}}}, "known_limit": "Where our DFT code holds a lanthanide's 4f shell in the core, it uses pslibrary's PAW files with an added f projector. That projector was set by agreement with VASP, so a repeat in VASP isn't wholly independent. Our DFT code often warns that a k-mesh, which is shifted off Γ, lacks the crystal's symmetry. For 107 bulk crystals with that warning, the HSE06 gaps were within 0.1 eV of VASP's. Its effect on the slabs is untested.", "warnings": ["The 4f electrons of Er are held in the core, as for a trivalent atom, by pslibrary's PAW files with an added f projector that was set by agreement with VASP.", "Nothing tests how far the two crystals would react in time, or whether this interface could be grown. Other faces, endings or oxygen contents can give very different values."], "substrate": {"formula": "BaS", "space_group": "Fm-3m", "lattice_lengths_A": [6.388, 6.388, 6.388], "face": "(100)", "cells_in_the_ending": 1, "outer_planes_before_relaxing": "BaS, BaS at 3.2 Å", "on_the_relaxed_bare_face": "each element's outermost atom lies at a depth of 0.0 Å for Ba and 0.0 Å for S", "hse06_gap_eV": 3.07, "r2scan_rvv10_gap_without_spin_orbit_coupling_eV": 2.5, "spin_orbit_coupling_included": true, "bare_ionisation_energy_eV": 4.93, "bare_electron_affinity_eV": 1.86}, "film": {"formula": "NaErS2", "space_group": "R-3m", "lattice_lengths_A": [3.914, 3.914, 19.637], "face": "(10-14)", "cells_in_the_ending": 1, "outer_planes_before_relaxing": "NaErS₂, NaErS₂ at 2.9 Å", "on_the_relaxed_bare_face": "each element's outermost atom lies at a depth of 0.0 Å for S, 0.1 Å for Na and 0.3 Å for Er", "note": "The lattice lengths are the unstrained crystal's, and the bare levels the strained film's.", "hse06_gap_eV": 3.14, "r2scan_rvv10_gap_without_spin_orbit_coupling_eV": 2.64, "spin_orbit_coupling_included": true, "bare_ionisation_energy_eV": 5.83, "bare_electron_affinity_eV": 2.69}, "fit": "5 cells of NaErS₂(10-14) on 8 of BaS(100), with [3-2-1-1] along [011], in 163.2 Å² and 236 atoms; the film is strained by +3.2% and +1.6% in the plane and −0.8% along its normal", "values": {"valence_offset_eV": -0.12, "conduction_offset_eV": -0.05, "work_of_separation_J_per_m2": 0.44, "shortest_distance_across_A": 2.96, "interface_dipole_eV": 0.78, "alignment": "between types I and II, as the two conduction edges are nearly level"}, "standard_errors": {}, "definitions": {"valence_offset_eV": "The film's valence edge less the substrate's.", "conduction_offset_eV": "The film's conduction edge less the substrate's.", "work_of_separation_J_per_m2": "The energy to part the interface into two relaxed slabs, with the film still strained.", "shortest_distance_across_A": "The shortest distance between an atom of the substrate and one of the film.", "interface_dipole_eV": "How far joining raises the film's levels against the substrate's, from where a common vacuum level puts them."}, "search": ["the learned potential PET-MAD, with D3's dispersion, relaxed 32 placings, and has a work of separation of 0.47 J/m² for this one", "BaS ends, before relaxing and in one cell of its face, in BaS, BaS at 3.2 Å", "NaErS₂ ends, before relaxing and in one cell of its face, in NaErS₂, NaErS₂ at 2.9 Å", "the potential has no spin, and was given Y in place of Er"], "other_endings": [], "bonding": "shortest distance across 2.96 Å (Er–S, the film's atom first); contacts within 1.17 times their covalent radii and 0.7 Å of both atoms' shortest: Er–S 2.5 per nm² at 2.96–3.03 Å, S–Ba 6.1 per nm² at 3.12–3.72 Å, Na–Ba 3.1 per nm² at 3.39–3.77 Å, Er–Ba 0.6 per nm² at 3.52 Å", "structure": {"cell_A": [[9.034, 0.0, 0.0], [0.0, 18.068, 0.0], [0.0, 0.0, 50.4]], "symbols": "Ba S Ba S Ba S Ba S Ba S Ba S Ba S Ba S Ba S Ba S Ba S Ba S Ba S Ba S Ba S Ba S Ba S Ba S Ba S Ba S Ba S Ba S Ba S Ba S Ba S Ba S Ba S Ba S Ba S Ba S Ba S Ba S Ba S Ba S Ba S Ba S Ba S Ba S Ba S Ba S Ba S Ba S Ba S Ba S Ba S Ba S Ba S Ba S S Na Er S S Na Er S S Na Er S S Na Er S S Na Er S S Na Er S S Na Er S S Na Er S S Na Er S S Na Er S S Na Er S S Na Er S S Na Er S S Na Er S S Na Er S S Na Er S S Na Er S S Na Er S S Na Er S S Na Er S S Na Er S S Na Er S S Na Er S S Na Er S S Na Er S S Na Er S S Na Er S S Na Er S S Na Er S S Na Er S S Na Er S S Na Er S S Na Er S S Na Er S S Na Er S", "substrate_atoms": 96, "positions_from_the_learned_potential_A": [[2.26, 2.26, 7.28], [0.0, 0.0, 7.28], [0.0, 0.0, 10.42], [2.26, 2.26, 10.41], [2.26, 2.26, 13.62], [0.0, 0.0, 13.62], [0.0, 0.0, 16.82], [2.26, 2.26, 16.82], [2.27, 2.27, 20.0], [9.01, 0.0, 20.02], [0.08, 18.01, 23.22], [2.34, 2.34, 23.05], [2.26, 6.78, 7.28], [0.0, 4.52, 7.28], [0.0, 4.52, 10.42], [2.26, 6.78, 10.41], [2.26, 6.78, 13.62], [-0.0, 4.52, 13.62], [-0.0, 4.52, 16.82], [2.26, 6.78, 16.82], [2.27, 6.78, 20.08], [9.03, 4.52, 20.09], [9.01, 4.49, 23.19], [2.23, 7.0, 23.34], [2.26, 11.29, 7.28], [0.0, 9.04, 7.28], [0.0, 9.04, 10.42], [2.26, 11.3, 10.41], [2.26, 11.29, 13.62], [-0.0, 9.03, 13.62], [-0.0, 9.03, 16.82], [2.26, 11.29, 16.82], [2.27, 11.29, 20.06], [0.03, 9.03, 20.04], [8.98, 9.06, 23.27], [2.47, 11.37, 23.33], [2.26, 15.81, 7.28], [0.0, 13.55, 7.28], [0.0, 13.56, 10.42], [2.26, 15.82, 10.41], [2.26, 15.81, 13.62], [-0.0, 13.55, 13.62], [-0.0, 13.55, 16.82], [2.26, 15.81, 16.82], [2.24, 15.82, 19.99], [0.0, 13.55, 20.08], [9.01, 13.55, 23.24], [2.21, 15.83, 23.05], [6.78, 2.26, 7.28], [4.52, 0.0, 7.28], [4.52, 0.0, 10.42], [6.78, 2.26, 10.41], [6.78, 2.26, 13.62], [4.52, -0.0, 13.62], [4.52, -0.0, 16.82], [6.78, 2.26, 16.82], [6.76, 2.24, 20.08], [4.53, 0.0, 19.95], [4.41, 18.07, 23.09], [6.81, 2.03, 23.36], [6.78, 6.78, 7.28], [4.52, 4.52, 7.28], [4.52, 4.52, 10.42], [6.78, 6.78, 10.41], [6.78, 6.78, 13.62], [4.52, 4.52, 13.62], [4.52, 4.52, 16.82], [6.78, 6.78, 16.82], [6.77, 6.77, 20.02], [4.52, 4.52, 20.08], [4.49, 4.53, 23.4], [6.72, 6.7, 23.12], [6.78, 11.29, 7.28], [4.52, 9.04, 7.28], [4.52, 9.04, 10.42], [6.78, 11.3, 10.41], [6.78, 11.29, 13.62], [4.52, 9.03, 13.62], [4.52, 9.03, 16.82], [6.78, 11.29, 16.82], [6.8, 11.27, 19.97], [4.5, 9.03, 19.94], [4.64, 9.04, 23.08], [6.88, 11.23, 23.01], [6.78, 15.81, 7.28], [4.52, 13.55, 7.28], [4.52, 13.56, 10.42], [6.78, 15.82, 10.41], [6.78, 15.81, 13.62], [4.52, 13.55, 13.62], [4.52, 13.55, 16.82], [6.78, 15.81, 16.82], [6.77, 15.81, 20.04], [4.52, 13.55, 19.96], [4.54, 13.56, 23.07], [6.58, 15.78, 23.25], [5.01, 8.82, 43.12], [2.19, 7.97, 43.02], [7.49, 9.84, 42.86], [1.07, 10.78, 42.96], [7.66, 9.75, 40.23], [4.82, 8.91, 40.24], [1.24, 10.7, 40.24], [2.01, 8.06, 40.15], [1.29, 10.7, 37.49], [7.5, 9.82, 37.41], [2.08, 8.01, 37.41], [4.67, 8.94, 37.34], [2.14, 8.02, 34.72], [1.12, 10.75, 34.65], [4.73, 8.94, 34.65], [7.32, 9.87, 34.57], [4.79, 8.95, 31.95], [1.96, 8.07, 31.88], [7.38, 9.87, 31.88], [0.94, 10.8, 31.8], [7.44, 9.83, 29.13], [4.62, 9.01, 29.07], [1.01, 10.73, 29.05], [1.85, 8.09, 29.0], [0.96, 10.51, 26.33], [7.11, 10.28, 26.32], [2.09, 7.79, 26.26], [4.48, 9.09, 26.19], [6.82, 12.43, 43.12], [4.0, 11.58, 43.02], [0.26, 13.45, 42.86], [2.88, 14.4, 42.96], [0.44, 13.36, 40.23], [6.63, 12.52, 40.24], [3.05, 14.32, 40.24], [3.82, 11.67, 40.15], [3.1, 14.32, 37.49], [0.27, 13.43, 37.41], [3.88, 11.62, 37.41], [6.47, 12.55, 37.34], [3.95, 11.63, 34.72], [2.92, 14.36, 34.65], [6.54, 12.56, 34.65], [0.09, 13.48, 34.57], [6.6, 12.57, 31.95], [3.77, 11.68, 31.88], [0.16, 13.49, 31.88], [2.75, 14.41, 31.8], [0.24, 13.42, 29.18], [6.38, 12.64, 29.01], [2.85, 14.37, 29.02], [3.57, 11.72, 28.91], [2.87, 14.3, 26.28], [8.97, 13.78, 26.62], [3.44, 11.64, 26.16], [6.13, 12.86, 26.08], [8.63, 16.04, 43.12], [5.81, 15.2, 43.02], [2.07, 17.06, 42.86], [4.69, 18.01, 42.96], [2.24, 16.98, 40.23], [8.43, 16.13, 40.24], [4.86, 17.93, 40.24], [5.62, 15.29, 40.15], [4.91, 17.93, 37.49], [2.08, 17.05, 37.41], [5.69, 15.24, 37.41], [8.28, 16.16, 37.34], [5.75, 15.25, 34.72], [4.73, 17.98, 34.65], [8.35, 16.17, 34.65], [1.9, 17.1, 34.57], [8.41, 16.18, 31.95], [5.58, 15.3, 31.88], [1.96, 17.1, 31.88], [4.55, 18.03, 31.8], [2.04, 17.03, 29.13], [8.24, 16.32, 29.07], [4.61, 18.02, 29.08], [5.43, 15.41, 28.92], [4.64, 18.02, 26.27], [1.89, 16.98, 26.31], [5.72, 15.45, 26.19], [8.15, 16.54, 26.24], [1.4, 1.59, 43.12], [7.61, 0.74, 43.02], [3.88, 2.61, 42.86], [6.5, 3.56, 42.96], [4.05, 2.52, 40.23], [1.2, 1.68, 40.24], [6.66, 3.47, 40.24], [7.43, 0.83, 40.15], [6.71, 3.48, 37.49], [3.88, 2.59, 37.41], [7.5, 0.78, 37.41], [1.05, 1.71, 37.34], [7.56, 0.79, 34.72], [6.54, 3.52, 34.65], [1.12, 1.72, 34.65], [3.71, 2.64, 34.57], [1.18, 1.73, 31.95], [7.38, 0.84, 31.88], [3.77, 2.65, 31.88], [6.36, 3.57, 31.8], [3.79, 2.59, 29.14], [0.94, 1.66, 29.09], [6.34, 3.61, 29.09], [7.14, 1.0, 28.95], [6.58, 3.78, 26.39], [3.38, 2.49, 26.33], [7.18, 1.13, 26.21], [0.69, 1.84, 26.17], [3.21, 5.2, 43.12], [0.39, 4.36, 43.02], [5.68, 6.22, 42.86], [8.3, 7.17, 42.96], [5.86, 6.14, 40.23], [3.01, 5.29, 40.24], [8.47, 7.09, 40.24], [0.2, 4.44, 40.15], [8.52, 7.09, 37.49], [5.69, 6.21, 37.41], [0.27, 4.4, 37.41], [2.86, 5.32, 37.34], [0.33, 4.41, 34.72], [8.34, 7.14, 34.65], [2.92, 5.33, 34.65], [5.51, 6.25, 34.57], [2.99, 5.34, 31.95], [0.16, 4.46, 31.88], [5.58, 6.26, 31.88], [8.17, 7.19, 31.8], [5.68, 6.28, 29.14], [2.89, 5.38, 29.14], [8.27, 7.22, 29.09], [9.01, 4.51, 29.24], [8.54, 7.0, 26.32], [5.79, 6.52, 26.25], [0.23, 4.4, 26.73], [2.78, 5.2, 26.33]], "relaxed_positions_A": [[2.26, 2.26, 7.28], [0.0, 0.0, 7.28], [0.0, 0.0, 10.42], [2.26, 2.26, 10.41], [2.26, 2.26, 13.62], [0.0, 0.0, 13.62], [0.0, 0.0, 16.82], [2.26, 2.26, 16.82], [2.27, 2.27, 20.0], [9.01, 0.0, 20.03], [0.08, 18.02, 23.23], [2.35, 2.33, 23.05], [2.26, 6.78, 7.28], [0.0, 4.52, 7.28], [0.0, 4.52, 10.42], [2.26, 6.78, 10.41], [2.26, 6.78, 13.62], [0.0, 4.52, 13.62], [0.0, 4.52, 16.82], [2.26, 6.78, 16.82], [2.27, 6.78, 20.08], [9.03, 4.52, 20.1], [9.03, 4.49, 23.22], [2.24, 7.02, 23.37], [2.26, 11.29, 7.28], [0.0, 9.04, 7.28], [0.0, 9.04, 10.42], [2.26, 11.3, 10.41], [2.26, 11.29, 13.62], [0.0, 9.03, 13.62], [0.0, 9.03, 16.82], [2.26, 11.29, 16.82], [2.27, 11.29, 20.05], [0.04, 9.03, 20.05], [8.99, 9.07, 23.27], [2.47, 11.36, 23.36], [2.26, 15.81, 7.28], [0.0, 13.55, 7.28], [0.0, 13.56, 10.42], [2.26, 15.82, 10.41], [2.26, 15.81, 13.62], [0.0, 13.55, 13.62], [0.0, 13.55, 16.82], [2.26, 15.81, 16.82], [2.25, 15.81, 19.98], [0.0, 13.55, 20.08], [9.02, 13.55, 23.23], [2.2, 15.84, 23.05], [6.78, 2.26, 7.28], [4.52, 0.0, 7.28], [4.52, 0.0, 10.42], [6.78, 2.26, 10.41], [6.78, 2.26, 13.62], [4.52, 0.0, 13.62], [4.52, 0.0, 16.82], [6.78, 2.26, 16.82], [6.76, 2.25, 20.08], [4.53, 0.0, 19.95], [4.41, 18.07, 23.09], [6.8, 2.02, 23.39], [6.78, 6.78, 7.28], [4.52, 4.52, 7.28], [4.52, 4.52, 10.42], [6.78, 6.78, 10.41], [6.78, 6.78, 13.62], [4.52, 4.52, 13.62], [4.52, 4.52, 16.82], [6.78, 6.78, 16.82], [6.77, 6.77, 20.02], [4.52, 4.53, 20.09], [4.49, 4.53, 23.4], [6.72, 6.7, 23.12], [6.78, 11.29, 7.28], [4.52, 9.04, 7.28], [4.52, 9.04, 10.42], [6.78, 11.3, 10.41], [6.78, 11.29, 13.62], [4.52, 9.03, 13.62], [4.52, 9.03, 16.82], [6.78, 11.29, 16.82], [6.8, 11.28, 19.97], [4.5, 9.03, 19.95], [4.63, 9.05, 23.08], [6.88, 11.23, 23.0], [6.78, 15.81, 7.28], [4.52, 13.55, 7.28], [4.52, 13.56, 10.42], [6.78, 15.82, 10.41], [6.78, 15.81, 13.62], [4.52, 13.55, 13.62], [4.52, 13.55, 16.82], [6.78, 15.81, 16.82], [6.77, 15.82, 20.04], [4.52, 13.54, 19.96], [4.54, 13.56, 23.09], [6.56, 15.78, 23.27], [5.05, 8.79, 43.06], [2.23, 7.95, 42.96], [7.53, 9.82, 42.8], [1.11, 10.76, 42.9], [7.7, 9.73, 40.17], [4.85, 8.89, 40.18], [1.28, 10.68, 40.18], [2.05, 8.04, 40.09], [1.33, 10.68, 37.43], [7.53, 9.8, 37.35], [2.11, 7.99, 37.35], [4.7, 8.92, 37.28], [2.18, 8.0, 34.66], [1.15, 10.73, 34.58], [4.77, 8.92, 34.58], [7.35, 9.85, 34.51], [4.83, 8.93, 31.89], [2.0, 8.05, 31.81], [7.42, 9.85, 31.82], [0.97, 10.78, 31.74], [7.47, 9.8, 29.11], [4.63, 9.0, 29.03], [1.03, 10.71, 29.02], [1.84, 8.08, 28.97], [0.97, 10.49, 26.34], [7.1, 10.31, 26.29], [2.08, 7.78, 26.25], [4.45, 9.1, 26.19], [6.85, 12.41, 43.06], [4.03, 11.56, 42.96], [0.3, 13.43, 42.8], [2.92, 14.38, 42.9], [0.47, 13.34, 40.17], [6.66, 12.5, 40.18], [3.09, 14.29, 40.18], [3.85, 11.65, 40.09], [3.14, 14.3, 37.43], [0.31, 13.41, 37.35], [3.92, 11.6, 37.35], [6.51, 12.53, 37.28], [3.98, 11.61, 34.66], [2.96, 14.34, 34.58], [6.57, 12.54, 34.58], [0.13, 13.46, 34.51], [6.64, 12.55, 31.89], [3.81, 11.66, 31.81], [0.19, 13.47, 31.82], [2.78, 14.39, 31.74], [0.27, 13.39, 29.16], [6.38, 12.64, 28.97], [2.86, 14.36, 28.98], [3.55, 11.72, 28.88], [2.86, 14.27, 26.28], [8.96, 13.78, 26.61], [3.42, 11.63, 26.16], [6.11, 12.88, 26.08], [8.66, 16.02, 43.06], [5.84, 15.18, 42.96], [2.11, 17.04, 42.8], [4.72, 17.99, 42.9], [2.28, 16.96, 40.17], [8.47, 16.11, 40.18], [4.89, 17.91, 40.18], [5.66, 15.26, 40.09], [4.94, 17.91, 37.43], [2.11, 17.03, 37.35], [5.73, 15.22, 37.35], [8.31, 16.14, 37.28], [5.79, 15.23, 34.66], [4.77, 17.96, 34.58], [8.38, 16.15, 34.58], [1.93, 17.07, 34.51], [8.44, 16.16, 31.89], [5.61, 15.28, 31.81], [2.0, 17.08, 31.82], [4.59, 18.01, 31.74], [2.07, 17.01, 29.11], [8.24, 16.33, 29.05], [4.62, 18.01, 29.04], [5.42, 15.42, 28.88], [4.65, 18.01, 26.27], [1.9, 16.94, 26.27], [5.73, 15.48, 26.18], [8.13, 16.58, 26.25], [1.43, 1.57, 43.06], [7.65, 0.72, 42.96], [3.91, 2.59, 42.8], [6.53, 3.53, 42.9], [4.08, 2.5, 40.17], [1.24, 1.66, 40.18], [6.7, 3.45, 40.18], [7.47, 0.81, 40.09], [6.75, 3.45, 37.43], [3.92, 2.57, 37.35], [7.53, 0.76, 37.35], [1.09, 1.69, 37.28], [7.6, 0.77, 34.66], [6.57, 3.5, 34.58], [1.15, 1.69, 34.58], [3.74, 2.62, 34.51], [1.22, 1.7, 31.89], [7.42, 0.82, 31.81], [3.81, 2.63, 31.82], [6.39, 3.55, 31.74], [3.82, 2.57, 29.12], [0.94, 1.64, 29.04], [6.34, 3.6, 29.06], [7.12, 1.01, 28.91], [6.57, 3.79, 26.39], [3.34, 2.47, 26.29], [7.16, 1.15, 26.2], [0.64, 1.87, 26.15], [3.24, 5.18, 43.06], [0.42, 4.34, 42.96], [5.72, 6.2, 42.8], [8.34, 7.15, 42.9], [5.89, 6.12, 40.17], [3.05, 5.27, 40.18], [8.51, 7.07, 40.18], [0.24, 4.42, 40.09], [8.56, 7.07, 37.43], [5.73, 6.18, 37.35], [0.31, 4.38, 37.35], [2.89, 5.3, 37.28], [0.37, 4.39, 34.66], [8.38, 7.12, 34.58], [2.96, 5.31, 34.58], [5.55, 6.23, 34.51], [3.02, 5.32, 31.89], [0.19, 4.43, 31.81], [5.61, 6.24, 31.82], [8.2, 7.17, 31.74], [5.7, 6.26, 29.12], [2.9, 5.37, 29.1], [8.29, 7.22, 29.06], [8.99, 4.51, 29.2], [8.55, 6.99, 26.33], [5.8, 6.54, 26.23], [0.19, 4.41, 26.73], [2.72, 5.19, 26.32]], "largest_force_eV_per_A": 0.033}, "notes_on_the_results": {"warnings": ["In the slab of NaErS₂, the elements' potentials have shifted from the bulk's by amounts that differ by 0.33 eV, and their mean places its edges."]}, "run_times": ["structure search with the learned potential PET-MAD and D3 (236 atoms): 276 s on 16 vCPUs (AMD EPYC).", "r²SCAN+rVV10 potentials and edges of a bulk crystal in our DFT code, 2 runs (2 to 4 atoms): 5 s each on 16 vCPUs (AMD EPYC).", "HSE06 band edges of a bulk crystal in our DFT code (2 atoms): 8 s on 16 vCPUs (AMD EPYC).", "HSE06 band edges of a bulk crystal in our DFT code (4 atoms): 14 s on 16 vCPUs (AMD EPYC).", "r²SCAN+rVV10 relaxation of a slab in our DFT code, 3 runs (96 to 236 atoms): 60 to 1,026 s each on 16 vCPUs (AMD EPYC, Intel Xeon).", "r²SCAN+rVV10 single point of a slab in our DFT code (236 atoms): 330 s on 60 vCPUs (AMD EPYC).", "r²SCAN+rVV10 single point of a slab in our DFT code, 2 runs (96 to 140 atoms): 118 to 193 s each on 16 vCPUs (AMD EPYC, Intel Xeon)."]}